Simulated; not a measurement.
{"formula": "HgBePO4", "space_group": "Pna2_1", "property": "plasma frequency and Fermi velocity", "method": {"name": "r²SCAN", "program": "The DFT code and BoltzTraP2 26.3.1", "known_error": "In our tests on 28 metals, its plasma frequencies missed the measured ones by 13% in the median and were mostly too high, most of all in the magnets Fe and FeSn, at 1.7 and 2.6 times the measured."}, "caution": "Some of these results are doubtful; see the notes after them.", "values": {"plasma_frequency_eV": null, "rms_fermi_velocity_1e5_m_per_s": null, "resistivity_times_mean_free_path_1e-16_ohm_m2": null}, "structure": {"cell": {"a": 9.58, "b": 7.636, "c": 4.663}, "sites": [["Hg", "4a", 0.0703, 0.0566, 0], ["Be", "4a", 0.1303, 0.3608, 0.4882], ["P", "4a", 0.1682, 0.5669, 0.985], ["O", "4a", 0.0337, 0.6704, 0.9379], ["O", "4a", 0.1682, 0.3941, 0.8179], ["O", "4a", 0.1906, 0.5254, 0.3055], ["O", "4a", 0.2071, 0.18, 0.3845]], "relaxed_in": "r²SCAN", "starting_structure": "a guess, made by putting other elements into another crystal's structure, and relaxing or resizing it with learned potentials"}, "ground_state": {"method": "r²SCAN", "program": "dft", "energy_above_hull_meV_per_atom": 6, "magnetic_order": "none"}, "notes_on_the_results": {"notes": ["The sums over the Fermi surface are at 300 K, without spin–orbit coupling. The plasma frequency is Drude's, unscreened. All electrons are taken to have one mean free path λ, which isn't calculated. Correlations that make electrons heavier are left out. The figures below failed a check, so they are only a guide, and aren't given as values.", "The plasma frequency is 1.86 eV along c, 0.26 along a and 0.24 along b, with a root mean square of 1.09. The root-mean-square velocity is 4.11 × 10⁵ m/s. On their own k-mesh, these sums have 0.033 states per eV and atom at the Fermi level.", "The resistivity times λ is 69.0 × 10⁻¹⁶ Ω m² along c, 1800 along a and 2100 along b, with a harmonic mean of 193. A product of over 999 isn't given as a value, since it is only rough, and the k-mesh's noise can make it far too low.", "These figures aren't settled: between the two densest k-meshes that were used, the lowest, the middle and the highest plasma frequency differ by 0.00, 0.01 and 0.20 eV, and their root mean square by 11%.", "A check of the slopes at some points suggests that the interpolation makes the plasma frequency about 5% too low.", "The remaining notes are on the crystal's structure and ground state.", "The ground state's bands, in r²SCAN, touch or overlap only slightly, and that functional can close a real gap."]}, "run_times": {"this_property": ["r²SCAN single point with band energies, 30 runs (28 atoms, 144 k-points): from 18 s (bands at 54 k-points) to 3.3 min (bands at 1,055 k-points) on 16 vCPUs, summing to 56 min.", "BoltzTraP2, band interpolation and Boltzmann transport, 5 runs (28 atoms, 4 bands): from 2 s (117 irreducible k-points) to 17 s (1,890 irreducible k-points) on 4 vCPUs (Intel Xeon), summing to 30 s.", "BoltzTraP2, band interpolation and Boltzmann transport, 2 runs (28 atoms, 4 bands): 76 s (5,000 irreducible k-points) and 11 min (13,720 irreducible k-points) on 32 vCPUs (Intel Xeon).", "Together these used 21 vCPU-hours."]}}